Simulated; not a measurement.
{"formula": "Y3Pt2Sn3", "space_group": "Cmcm", "property": "orbital make-up of the electronic states", "method": {"name": "r²SCAN, with Löwdin's projections of the states", "program": "our DFT code", "known_error": "In our tests on 61 crystals, our DFT code and VASP agreed within 0.05 eV on a centre and 1 point on a share nine times in ten, but another choice of orbitals often changes a share by 10 to 60% of itself, and typically moves a centre by 0.1 eV, or by 0.3 for an early metal's d and 0.7 for a metal's p."}, "notes": ["Our DFT code projects the states on free atoms' orbitals, made orthogonal by Löwdin's method, and our own script averages over energy, so counts and shares are approximate.", "A shell's centre is the mean energy of the middle 80% of its filled states, over all its element's atoms, and its marks are the means around their 10% and 90% points. Its count includes its share of the bonds, so a formally empty shell has one too.", "Energies are from the Fermi level, and states are counted down to −12 eV, or −17 for Y 4d, Sn 5s and Sn 5p. A shell may have gaps between its marks, so its centre is a mean and needn't be a level. Weight in a distant band can pull a mark far out, and the centre too.", "Densities of states are of both spins, and are converged to about 5%, except beside narrow peaks and in dips. Those at the Fermi level are averaged over about 0.1 eV, so beside a steep edge they take in its tail.", "The rest of the states lies in shells that aren't named, such as most elements' outer s, or in no orbital, as between the atoms. Most metals' empty p shells aren't projected on, so their neighbours' counts and shares take in part of that weight.", "The d shell of Y is wide enough to take in part of the neighbours' states, so its weight in the filled states and at the Fermi level can be too high.", "These states are calculated without spin–orbit coupling, which would split Pt 5d and Sn 5p."], "values": {"filled_shells": {"Y 4d": {"electrons_per_atom": 2.0, "centre_eV": -2.44, "lower_mark_eV": -6.7, "upper_mark_eV": -0.4}, "Pt 5d": {"electrons_per_atom": 9.0, "centre_eV": -3.69, "lower_mark_eV": -4.8, "upper_mark_eV": -2.2}, "Sn 5s": {"electrons_per_atom": 1.3, "centre_eV": -8.01, "lower_mark_eV": -9.8, "upper_mark_eV": -3.2}, "Sn 5p": {"electrons_per_atom": 3.0, "centre_eV": -3.03, "lower_mark_eV": -5.8, "upper_mark_eV": -0.8}}, "states_at_the_fermi_level_per_eV_per_atom": 0.29, "mean_states_per_eV_per_atom_in_ranges_from_the_fermi_level": {"−1.5 to 0 eV": 0.5, "−0.3 to 0 eV": 0.33, "0 to 0.3 eV": 0.27, "0 to 1.5 eV": 0.5}, "shares_at_the_fermi_level_percent": {"Y 4d": 54, "Sn 5p": 23, "Pt 5d": 12, "Sn 5s": 2, "the rest": 8}, "states_at_the_fermi_level_per_eV_per_atom_of_its_element": {"Y 4d": 0.42, "Pt 5d": 0.14, "Sn 5s": 0.018, "Sn 5p": 0.18}}, "structure": {"cell": {"a": 4.546, "b": 10.857, "c": 15.161}, "sites": [["Y", "4c", 0, 0.1454, 0.25], ["Y", "8f", 0, 0.4188, 0.1112], ["Pt", "8f", 0, 0.302, 0.609], ["Sn", "4c", 0, 0.853, 0.25], ["Sn", "8f", 0, 0.1283, 0.0331]], "relaxed_in": "r²SCAN", "starting_structure": "a guess, made by putting other elements into a known structure and scaling its cell"}, "ground_state": {"method": "r²SCAN", "program": "our DFT code", "energy_above_hull_meV_per_atom": 20, "magnetic_order": "none"}, "notes_on_the_results": {"notes": ["Within 1.5 eV of the Fermi level the density of states, per eV and atom and averaged over about 0.1 eV, is highest (0.91) at +0.70 eV. It stays above half of that from +0.33 to +0.93 eV. Within 1.5 eV of the Fermi level it is lowest (0.24) at +1.15 eV."]}, "run_times": {"this_property": ["Our DFT code, r²SCAN single point with density of states (16 atoms, 243 k-points, 1,280-point k-mesh for the density of states): 62 s on 16 vCPUs (AMD EPYC)."]}}